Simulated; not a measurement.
{"series": "Adsorption of the compounds MCl4 on amorphous Al₂O₃ with 7.2 OH per nm², beyond DFT", "what_changes": "the central atom M", "about": "These values are gathered from the members' own records, and the series may have further members that aren't given here. A pair of members is compared in the methods that have both. The methods disagree on it if two put it in opposite orders, each by more than any stated margin, and it's otherwise too close to tell if one is within that margin. Signs are counted likewise. A percentage is null where the mean size is within the margin. Agreement between methods doesn't show that they're right.", "quantities": [{"quantity": "adsorption energy, in eV", "methods_and_checks": ["Plane-wave PAW DFT, with one adsorbate in a periodic slab's cell. A learned potential proposed the poses, r²SCAN+rVV10 relaxed the best, and the other functionals took its lowest structure, which they relaxed again on metals and left as it was elsewhere, so another form may be lower in them. Each value is for the lowest structure found in which the adsorbate stays whole, counted from the clean slab and the free adsorbate, and is negative for binding. A member that reacted in every start, or in effect in its lowest structure, is missing. Reactions weren't searched for and no barrier was calculated, so a member with no remark on a lower product may be only metastable too. Members can also differ in their cell, as each one's coverage shows, and unlike surfaces in their slab's thickness and in how fully they're ended. The methods beyond DFT are single points on r²SCAN+rVV10's structures. The RPA takes the whole slab and PBEsol's orbitals, and rSE adds renormalised single excitations. A CCSD(T)-corrected value is RPA+rSE's on the slab, or failing that r²SCAN+rVV10's, plus CCSD(T)'s difference from it on a capped cluster."], "members": [{"member": "SiCl4", "note": "0.9 per nm²; Si bonded to the surface's O at 1.73 Å, hydrogen-bonded, with 1 O–H bond of the slab opened, reaching below the outermost atoms; counted from a metastable form of the clean slab; in r²SCAN+rVV10 its class is unchecked against measurements; in RPA+rSE its class is unchecked against measurements", "RPA+rSE": -0.77, "RPA": -0.56, "r²SCAN+rVV10": -0.85, "rev-vdW-DF2": -0.63, "RPBE-D3": -0.49, "HSE06-D3": -0.99, "ωB97M-V": -0.95}, {"member": "TiCl4", "note": "0.9 per nm²; Ti bonded to the surface's O at 2.12 Å, reaching below the outermost atoms; counted from a metastable form of the clean slab; in r²SCAN+rVV10 its class is unchecked against measurements; in RPA+rSE its class is unchecked against measurements", "RPA+rSE": -1.8, "RPA": -1.2, "r²SCAN+rVV10": -1.6, "rev-vdW-DF2": -1.27, "RPBE-D3": -1.27, "HSE06-D3": -1.75, "ωB97M-V": -1.71}, {"member": "ZrCl4", "note": "0.9 per nm²; Zr bonded to the surface's O at 2.23 Å, hydrogen-bonded, with 1 O–H bond of the slab opened; counted from a metastable form of the clean slab; in r²SCAN+rVV10 its class is unchecked against measurements; in RPA+rSE its class is unchecked against measurements", "RPA+rSE": -2.7, "RPA": -2.27, "r²SCAN+rVV10": -2.61, "rev-vdW-DF2": -2.18, "RPBE-D3": -1.92, "HSE06-D3": -2.76, "ωB97M-V": -2.81}, {"member": "HfCl4", "note": "0.9 per nm²; Hf bonded to the surface's O at 2.19 Å, hydrogen-bonded, with 1 O–H bond of the slab opened; counted from a metastable form of the clean slab; in r²SCAN+rVV10 its class is unchecked against measurements; in RPA+rSE its class is unchecked against measurements", "RPA+rSE": -2.69, "RPA": -2.3, "r²SCAN+rVV10": -2.61, "rev-vdW-DF2": -2.15, "RPBE-D3": -1.84, "HSE06-D3": -2.77, "ωB97M-V": -2.84}], "agreement": {"margin": 0.05, "all methods": {"on_each_member's_sign": {"agree": 4, "disagree": 0}, "on_each_pair's_order": {"agree": 5, "disagree": 0, "too_close_to_tell": 1}}, "RPA against RPA+rSE": {"on_each_member's_sign": {"agree": 4, "disagree": 0}, "on_each_pair's_order": {"agree": 5, "disagree": 0, "too_close_to_tell": 1}, "mean_difference": 0.408, "mean_absolute_difference_as_percent_of_the_mean_size": 20.5, "mean_absolute_difference_in_changes_between_members_as_percent_of_their_mean_size": 18.1}, "r²SCAN+rVV10 against RPA+rSE": {"on_each_member's_sign": {"agree": 4, "disagree": 0}, "on_each_pair's_order": {"agree": 5, "disagree": 0, "too_close_to_tell": 1}, "mean_difference": 0.0725, "mean_absolute_difference_as_percent_of_the_mean_size": 5.7, "mean_absolute_difference_in_changes_between_members_as_percent_of_their_mean_size": 12.7}, "rev-vdW-DF2 against RPA+rSE": {"on_each_member's_sign": {"agree": 4, "disagree": 0}, "on_each_pair's_order": {"agree": 5, "disagree": 0, "too_close_to_tell": 1}, "mean_difference": 0.432, "mean_absolute_difference_as_percent_of_the_mean_size": 21.7, "mean_absolute_difference_in_changes_between_members_as_percent_of_their_mean_size": 18.1}, "RPBE-D3 against RPA+rSE": {"on_each_member's_sign": {"agree": 4, "disagree": 0}, "on_each_pair's_order": {"agree": 5, "disagree": 0, "too_close_to_tell": 1}, "mean_difference": 0.61, "mean_absolute_difference_as_percent_of_the_mean_size": 30.7, "mean_absolute_difference_in_changes_between_members_as_percent_of_their_mean_size": 29.3}, "HSE06-D3 against RPA+rSE": {"on_each_member's_sign": {"agree": 4, "disagree": 0}, "on_each_pair's_order": {"agree": 5, "disagree": 0, "too_close_to_tell": 1}, "mean_difference": -0.0775, "mean_absolute_difference_as_percent_of_the_mean_size": 5.2, "mean_absolute_difference_in_changes_between_members_as_percent_of_their_mean_size": 12.4}, "ωB97M-V against RPA+rSE": {"on_each_member's_sign": {"agree": 4, "disagree": 0}, "on_each_pair's_order": {"agree": 5, "disagree": 0, "too_close_to_tell": 1}, "mean_difference": -0.0875, "mean_absolute_difference_as_percent_of_the_mean_size": 6.7, "mean_absolute_difference_in_changes_between_members_as_percent_of_their_mean_size": 12.7}}}]}